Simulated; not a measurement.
{"series": "Ordered monolayers: R = pentafluorophenyl; bare NiAl(110); 3.46 molecules per nm²", "what_changes": "the head", "about": "These values are gathered from the members' own records, and the series may have further members that aren't given here. A pair of members is compared in the methods that have both. The methods disagree on it if two put it in opposite orders, each by more than any stated margin, and it's otherwise too close to tell if one is within that margin. Signs are counted likewise. A percentage is null where the mean size is within the margin. Agreement between methods doesn't show that they're right.", "quantities": [{"quantity": "the energy of the equation, per molecule, in eV", "methods_and_checks": ["Plane-wave PAW DFT in VASP 6.6.1, at 0 K with no vibrations. rev-vdW-DF2 relaxed the structures, and r²SCAN+rVV10, optB88-vdW and BEEF-vdW are single points on those. These calculations missed our marks against measured monolayers, as their changes of work function are off by 69 to 87%, mostly too negative, and their energies are unchecked. A second, harder search of 55 random layers found a packing over 0.1 eV lower for 3 of them, by up to 0.3 eV (16%). It moved their changes of work function, which depend strongly on the packing, by about 0.14 eV (12%) on average, and by up to 1.6 eV."], "members": [{"member": "R–COOH → RCOO* + ½ H₂", "rev-vdW-DF2": -1.92, "r²SCAN+rVV10": -1.98, "optB88-vdW": -2.23, "BEEF-vdW": -1.78}, {"member": "R–PO(OH)₂ → RPO₃H* + ½ H₂", "rev-vdW-DF2": -2.49, "r²SCAN+rVV10": -2.58, "optB88-vdW": -2.85, "BEEF-vdW": -2.2}, {"member": "R–SH → RS* + ½ H₂", "rev-vdW-DF2": -1.36, "r²SCAN+rVV10": -1.57, "optB88-vdW": -1.51, "BEEF-vdW": -1.04}], "agreement": {"margin": 0.1, "all methods": {"on_each_member's_sign": {"agree": 3, "disagree": 0}, "on_each_pair's_order": {"agree": 3, "disagree": 0}}, "r²SCAN+rVV10 against rev-vdW-DF2": {"on_each_member's_sign": {"agree": 3, "disagree": 0}, "on_each_pair's_order": {"agree": 3, "disagree": 0}, "mean_difference": -0.12, "mean_absolute_difference_as_percent_of_the_mean_size": 6.2, "mean_absolute_difference_in_changes_between_members_as_percent_of_their_mean_size": 13.3}, "optB88-vdW against rev-vdW-DF2": {"on_each_member's_sign": {"agree": 3, "disagree": 0}, "on_each_pair's_order": {"agree": 3, "disagree": 0}, "mean_difference": -0.273, "mean_absolute_difference_as_percent_of_the_mean_size": 14.2, "mean_absolute_difference_in_changes_between_members_as_percent_of_their_mean_size": 18.6}, "BEEF-vdW against rev-vdW-DF2": {"on_each_member's_sign": {"agree": 3, "disagree": 0}, "on_each_pair's_order": {"agree": 3, "disagree": 0}, "mean_difference": 0.25, "mean_absolute_difference_as_percent_of_the_mean_size": 13.0, "mean_absolute_difference_in_changes_between_members_as_percent_of_their_mean_size": 15.9}}}, {"quantity": "the change of work function, in eV", "methods_and_checks": ["Plane-wave PAW DFT in VASP 6.6.1, at 0 K with no vibrations. rev-vdW-DF2 relaxed the structures, and r²SCAN+rVV10, optB88-vdW and BEEF-vdW are single points on those. These calculations missed our marks against measured monolayers, as their changes of work function are off by 69 to 87%, mostly too negative, and their energies are unchecked. A second, harder search of 55 random layers found a packing over 0.1 eV lower for 3 of them, by up to 0.3 eV (16%). It moved their changes of work function, which depend strongly on the packing, by about 0.14 eV (12%) on average, and by up to 1.6 eV."], "members": [{"member": "R–COOH → RCOO* + ½ H₂", "rev-vdW-DF2": -0.3, "r²SCAN+rVV10": -0.5, "optB88-vdW": -0.24, "BEEF-vdW": -0.19}, {"member": "R–PO(OH)₂ → RPO₃H* + ½ H₂", "rev-vdW-DF2": -0.38, "r²SCAN+rVV10": -0.52, "optB88-vdW": -0.35, "BEEF-vdW": -0.28}, {"member": "R–SH → RS* + ½ H₂", "rev-vdW-DF2": 0.26, "r²SCAN+rVV10": 0.11, "optB88-vdW": 0.33, "BEEF-vdW": 0.38}], "agreement": {"margin": 0.3, "all methods": {"on_each_member's_sign": {"agree": 0, "disagree": 0, "too_close_to_tell": 3}, "on_each_pair's_order": {"agree": 2, "disagree": 0, "too_close_to_tell": 1}}, "r²SCAN+rVV10 against rev-vdW-DF2": {"on_each_member's_sign": {"agree": 1, "disagree": 0, "too_close_to_tell": 2}, "on_each_pair's_order": {"agree": 2, "disagree": 0, "too_close_to_tell": 1}, "mean_difference": -0.163, "mean_absolute_difference_as_percent_of_the_mean_size": 52.1, "mean_absolute_difference_in_changes_between_members_as_percent_of_their_mean_size": 9.4}, "optB88-vdW against rev-vdW-DF2": {"on_each_member's_sign": {"agree": 1, "disagree": 0, "too_close_to_tell": 2}, "on_each_pair's_order": {"agree": 2, "disagree": 0, "too_close_to_tell": 1}, "mean_difference": 0.0533, "mean_absolute_difference_as_percent_of_the_mean_size": 17.0, "mean_absolute_difference_in_changes_between_members_as_percent_of_their_mean_size": 6.2}, "BEEF-vdW against rev-vdW-DF2": {"on_each_member's_sign": {"agree": 0, "disagree": 0, "too_close_to_tell": 3}, "on_each_pair's_order": {"agree": 2, "disagree": 0, "too_close_to_tell": 1}, "mean_difference": 0.11, "mean_absolute_difference_as_percent_of_the_mean_size": 35.1, "mean_absolute_difference_in_changes_between_members_as_percent_of_their_mean_size": 3.1}}}]}